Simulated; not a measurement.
{"formula": "Ca5Sb3F", "space_group": "I4/mcm", "property": "orbital make-up of the electronic states", "method": {"name": "r²SCAN+rVV10, with Löwdin's projections of the states", "program": "our DFT code", "known_error": "In our tests on 61 crystals, our DFT code and VASP agreed within 0.05 eV on a centre and 1 point on a share nine times in ten, but another choice of orbitals often changes a share by 10 to 60% of itself, and typically moves a centre by 0.1 eV, or by 0.3 for an early metal's d and 0.7 for a metal's p."}, "notes": ["Our DFT code projects the states on free atoms' orbitals, made orthogonal by Löwdin's method, and our own script averages over energy, so counts and shares are approximate.", "A shell's centre is the mean energy of the middle 80% of its filled states, over all its element's atoms, and its marks are the means around their 10% and 90% points. Its count includes its share of the bonds, so a formally empty shell has one too.", "What a shell has below the lowest energy that is counted, as in the 2s bands of N, O and F, is left out, so its count can be short.", "Energies are from the valence-band top, and states are counted down to −12 eV, or −17 for Sb 5s. A shell may have gaps between its marks, so its centre is a mean and needn't be a level. Weight in a distant band can pull a mark far out, and the centre too.", "The shares of the highest filled and the lowest empty state are means over any states that are degenerate with them. Those within 0.3 eV can differ, since a flatter band nearby can outweigh that state.", "The rest of the states lies in shells that aren't named, such as most elements' outer s, or in no orbital, as between the atoms. Most metals' empty p shells aren't projected on, so their neighbours' counts and shares take in part of that weight.", "The empty d shell of Ca is projected on for the shares, and not for the counts.", "The d shell of Ca is wide enough to take in part of the neighbours' states, so its weight in the filled states can be too high.", "These states are calculated without spin–orbit coupling, which would split Sb 5p.", "The remaining notes are on the crystal's structure and ground state.", "Without spin–orbit coupling, a narrow gap in r²SCAN+rVV10 of a compound of Sb, Te, Hg or Tl can be too wide as well as too narrow.", "With spin–orbit coupling a gap in r²SCAN+rVV10 is usually too narrow, so it needn't be nearer the real one than the gap without."], "structure": {"cell": {"a": 8.442, "c": 13.827}, "sites": [["Ca", "4c", 0, 0, 0], ["Ca", "16l", 0.148, 0.648, 0.1411], ["Sb", "4a", 0, 0, 0.25], ["Sb", "8h", 0.3438, 0.8438, 0], ["F", "4b", 0, 0.5, 0.25]], "relaxed_in": "r²SCAN+rVV10", "starting_structure": "a guess, made by putting other elements into another crystal's structure, and relaxing or resizing it with learned potentials"}, "values": {"filled_shells": {"Sb 5s": {"electrons_per_atom": 1.8, "centre_eV": -8.88, "lower_mark_eV": -9.4, "upper_mark_eV": -7.8}, "Sb 5p": {"electrons_per_atom": 4.9, "centre_eV": -2.01, "lower_mark_eV": -3.3, "upper_mark_eV": -0.9}, "F 2p": {"electrons_per_atom": 5.8, "centre_eV": -7.95, "lower_mark_eV": -8.0, "upper_mark_eV": -7.9}}, "shares_within_0.3_eV_of_the_valence_band_top_percent": {"Sb 5p": 71, "Ca 3d": 24, "Sb 5s": 1, "F 2p": 1, "the rest": 3}, "shares_within_0.3_eV_of_the_conduction_band_bottom_percent": {"Ca 3d": 61, "Sb 5p": 4, "Sb 5s": 2, "F 2p": 1, "the rest": 32}, "shares_of_the_highest_filled_state_percent": {"Sb 5p": 78, "Ca 3d": 18, "F 2p": 1, "Sb 5s": 1, "the rest": 2}, "shares_of_the_lowest_empty_state_percent": {"Ca 3d": 65, "Sb 5p": 2, "F 2p": 1, "Sb 5s": 1, "the rest": 31}}, "ground_state": {"method": "r²SCAN+rVV10", "program": "our DFT code", "energy_above_hull_meV_per_atom": 0, "magnetic_order": "none"}, "run_times": {"this_property": ["Our DFT code, r²SCAN+rVV10 single point with density of states, 2 runs (18 atoms, 5×5×5 k-mesh, 8×8×8 k-mesh for the density of states): 48 to 51 s each on 16 vCPUs (AMD EPYC).", "Of these, the runs added for the analysis of the shells (methods run: r²SCAN+rVV10) used 13 vCPU-minutes.", "Of these, the runs added for the analysis of the band edges (methods run: r²SCAN+rVV10) used 14 vCPU-minutes.", "A calculation may also rest on runs that weren't added for it."]}}